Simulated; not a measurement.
{"material": "P4₂/nmc Nb₄O₅(100) on Fddd Sc₂Te₃(001)", "family": "metals on semiconductors and insulators", "design": {"substrate": "Sc2Te3", "film": "Nb4O5", "fit": 1}, "method": "One abrupt interface between two stoichiometric slabs in vacuum, at 0 K, with the film strained to the substrate. Indices are on the axes of each space group's standard setting. Each crystal was relaxed beforehand in r²SCAN+rVV10 in VASP. The learned potential PET-MAD ranked its faces and endings, and with D3 chose the arrangement, and but for magnetic metals and some other magnets set the film's thinning and inner displacements and each slab's far face, which DFT holds as they are. r²SCAN+rVV10 in our DFT code (PAW, 480 eV, dipole correction) relaxed up to 6 Å on each side of the interface, and the same atoms of each slab alone, for up to three pairs of endings. The values are those of the pair with the highest work of separation less the cost of its two cuts, which is the potential's less what the bare slabs gain in DFT. Band edges are those of the unstrained bulk crystals in HSE06, plus any spin–orbit shift from r²SCAN in VASP, lined up by the atoms' potentials in each slab's middle, and followed to the interface along any field there.", "check_against_measurements": {"summary": "The barriers were compared with published measurements on 249 pairs, whatever face was measured and with a pair's two barriers related by its measured gap, and were 0.45 eV off for electrons and 0.53 for holes (root mean square), with the largest misses on wide gaps. Their differences between two substrates under one metal beat predicting none, though for electrons only narrowly without the gaps of over 5 eV, but those between two metals on one substrate didn't: they were 0.44 eV off against 0.38, though 70% of those measured at 0.2 eV or more had the right sign. The works were compared with those of 62 pairs, mostly from liquid drops on ceramics or glass and then raised by 28% (the median by which the solid metals' calculated surface energies exceed their liquids' measured surface tensions), and were 0.76 J/m² too high on average, most of all on nitrides, SiC and diamond, and their differences were worse than predicting none (1.04 against 0.54 J/m²). The dipole is unchecked. Where two metals' barriers were calculated to differ by 0.65 eV or more, the measured difference was typically a third of that, so a ranking of metals is the calculation's, and may not hold in real contacts. The 25 electron barriers that were calculated at 0.6 eV or less, with 1.5 eV or more for holes, were 0.5 eV too low on average. About a fifth of the library was added after this comparison: most of its magnets, ordered alloys and semimetals, every crystal of over 24 atoms, and those with Pr, Nd or a noble gas. Eleven electron barriers with those metals, seven of them Cr's, were then 0.77 eV off, or 0.43 without Cr on BN, which was 2.2 eV too low. Three more were stopped unfinished.", "properties": {"electron barrier": {"bar": "missed, with an error in a change of substrate of 0.63 eV, against a bar of 0.40 and 1.31 for predicting no change", "least_change_taken_as_resolved": "0.65 eV"}, "hole barrier": {"bar": "missed, with an error in a change of substrate of 0.80 eV, against a bar of 0.40 and 1.71 for predicting no change", "least_change_taken_as_resolved": "0.8 eV"}}, "failed": {"a barrier's change between two metals on one substrate": "an error of 0.44 eV, against a bar of 0.40 and 0.38 for predicting no change", "work of separation": "an error in a change of 1.04 J/m², against a bar of 0.45 and 0.54 for predicting no change"}}, "known_limit": "Against measurements of liquid metals on crystals with a gap, this method's works of separation did worse than predicting no change. They are those of ideal, clean faces, and can be many times the measured ones, above all on diamond, SiC and nitrides.", "warnings": ["Nothing tests how far the two crystals would react in time, or whether this interface could be grown. Other faces, endings or oxygen contents can give very different values."], "caution": "Some of these results are doubtful; see the notes after them.", "substrate": {"formula": "Sc2Te3", "space_group": "Fddd", "lattice_lengths_A": [8.261, 11.688, 24.725], "face": "(001)", "cells_in_the_ending": 1, "outer_planes_before_relaxing": "ScTe₂, Sc₂Te₂ at 2.1 Å", "on_the_relaxed_bare_face": "each element's outermost atom lies at a depth of 0.0 Å for Te and 0.5 Å for Sc", "hse06_gap_eV": 0.33, "r2scan_rvv10_gap_without_spin_orbit_coupling_eV": 0.25, "spin_orbit_coupling_included": true, "bare_ionisation_energy_eV": 4.74, "bare_electron_affinity_eV": 4.41}, "film": {"formula": "Nb4O5", "space_group": "P4_2/nmc", "lattice_lengths_A": [6.645, 6.645, 4.8], "face": "(100)", "cells_in_the_ending": 1, "outer_planes_before_relaxing": "Nb₂O, NbO₂ at 1.4 Å, NbO₂ at 1.9 Å", "on_the_relaxed_bare_face": "each element's outermost atom lies at a depth of 0.0 Å for O and 0.9 Å for Nb", "note": "The lattice lengths are the unstrained crystal's, and the bare levels the strained film's.", "bare_work_function_eV": 3.58}, "fit": "3 cells of Nb₄O₅(100) on 2 of Sc₂Te₃(001), with [01-1] along [100], in 96.6 Å² and 188 atoms; the film is strained by +1.5% and −0.6% in the plane and −0.3% along its normal", "values": {"electron_barrier_eV": 0.09, "hole_barrier_eV": 0.24, "work_of_separation_J_per_m2": 1.55, "shortest_distance_across_A": 1.93, "interface_dipole_eV": -0.92}, "standard_errors": {"electron_barrier_eV": 0.2, "hole_barrier_eV": 0.2, "interface_dipole_eV": 0.2}, "definitions": {"electron_barrier_eV": "The substrate's conduction edge less the Fermi level.", "hole_barrier_eV": "The Fermi level less the substrate's valence edge.", "work_of_separation_J_per_m2": "The energy to part the interface into two relaxed slabs, with the film still strained.", "shortest_distance_across_A": "The shortest distance between an atom of the substrate and one of the film.", "interface_dipole_eV": "How far joining raises the film's levels against the substrate's, from where a common vacuum level puts them.", "standard_errors": "Rough allowances for tied endings, a field in a slab, charge in r²SCAN's bands or a semimetal's gap on the k-mesh. They aren't statistical, and leave out the method's own error."}, "search": ["the learned potential PET-MAD, with D3's dispersion, relaxed 30 placings of 3 pairs of endings, and has a work of separation of 1.59 J/m² for this one", "Sc₂Te₃ ends, before relaxing and in one cell of its face, in ScTe₂, Sc₂Te₂ at 2.1 Å", "Nb₄O₅ ends, before relaxing and in one cell of its face, in Nb₂O, NbO₂ at 1.4 Å, NbO₂ at 1.9 Å"], "other_endings": ["in the same DFT with Nb₄O₅ ending in NbO₂, Nb₂O at 1.4 Å, NbO₂ at 2.8 Å, which ranks 0.19 J/m² behind: electron barrier 0.18 eV, hole barrier 0.15 eV, dipole −0.73 eV and work of separation 1.35 J/m², with a bare work function of 3.86 eV for Nb₄O₅ and O–Sc nearest across (its joined cell's furthest atom, of O, moved 2.08 Å; less sure, for charge in r²SCAN's own bands, a rearranged joined cell and a rearranged bare slab)", "in the same DFT with Nb₄O₅ ending in NbO₂, NbO₂ at 0.6 Å, Nb₂O at 2.0 Å, which ranks 0.54 J/m² behind: electron barrier 0.23 eV, hole barrier 0.10 eV, dipole −1.34 eV and work of separation 1.02 J/m², with a bare work function of 3.31 eV for Nb₄O₅ and O–Sc nearest across (its joined cell's furthest atom, of Sc, moved 0.60 Å; less sure, for charge in r²SCAN's own bands)"], "bonding": "shortest distance across 1.93 Å (O–Sc, the film's atom first); contacts within 1.17 times their covalent radii and 0.7 Å of both atoms' shortest: O–Sc 2.1 per nm² at 1.93–2.00 Å, Nb–Te 10.4 per nm² at 2.69–3.46 Å", "structure": {"cell_A": [[-4.768, 6.746, 0.0], [-9.545, -6.746, 0.0], [0.0, 0.0, 50.4]], "symbols": "Te Te Sc Sc Te Te Sc Sc Te Te Te Te Sc Sc Te Te Sc Sc Te Te Te Te Sc Sc Te Te Sc Sc Te Te Te Te Sc Sc Te Te Sc Sc Te Te Te Te Sc Sc Te Te Sc Sc Te Te Te Te Sc Sc Te Te Sc Sc Te Te Te Te Sc Sc Te Te Sc Sc Te Te Te Te Sc Sc Te Te Sc Sc Te Te Nb O O O O Nb Nb Nb O Nb O O O O Nb Nb Nb O Nb O O O O Nb Nb Nb O Nb O O O O Nb Nb Nb O Nb O O O O Nb Nb Nb O Nb O O O O Nb Nb Nb O Nb O O O O Nb Nb Nb O Nb O O O O Nb Nb Nb O Nb O O O O Nb Nb Nb O Nb O O O O Nb Nb Nb O Nb O O O O Nb Nb Nb O Nb O O O O Nb Nb Nb O", "substrate_atoms": 80, "positions_from_the_learned_potential_A": [[-9.68, -1.78, 6.96], [-4.63, 1.78, 6.96], [-11.93, -3.37, 7.51], [-3.58, 0.0, 9.01], [-1.13, 1.58, 9.21], [-13.18, -1.58, 9.21], [-5.96, 3.37, 9.01], [-11.93, -3.37, 11.2], [-4.76, 1.71, 11.13], [-9.55, -1.71, 11.13], [-13.12, -1.69, 13.21], [-1.19, 1.69, 13.21], [-5.96, 3.37, 13.24], [-2.38, 3.37, 15.26], [-9.56, -1.66, 15.27], [-4.75, 1.66, 15.27], [-4.77, 6.75, 15.28], [-5.96, 3.37, 17.29], [-1.19, 1.69, 17.32], [-13.12, -1.69, 17.32], [-4.77, 1.69, 19.39], [-9.54, -1.69, 19.39], [-7.16, 0.0, 19.42], [-8.35, -3.37, 21.44], [-3.56, 5.03, 21.45], [-10.75, -5.03, 21.45], [-10.73, -0.0, 21.46], [-0.0, -0.0, 23.48], [-9.54, -1.69, 23.5], [-4.77, 1.69, 23.5], [-10.76, -5.01, 25.52], [-13.04, -1.79, 25.61], [-10.75, 0.0, 25.57], [-14.28, -0.0, 27.39], [-4.75, 1.68, 27.82], [-9.7, -1.47, 27.96], [-2.31, 3.24, 27.7], [-3.41, -0.33, 29.39], [-12.78, -1.9, 30.12], [-0.98, 1.34, 29.67], [-2.52, -1.78, 6.96], [-11.78, 1.78, 6.96], [-4.77, -3.37, 7.51], [-10.74, 0.0, 9.01], [-8.29, 1.58, 9.21], [-6.03, -1.58, 9.21], [-8.35, -3.37, 9.01], [-4.77, -3.37, 11.2], [-7.15, -5.04, 11.13], [-7.16, 5.04, 11.13], [-5.96, -1.69, 13.21], [-8.35, 1.69, 13.21], [-8.35, -3.37, 13.24], [-4.77, -3.37, 15.26], [-2.4, -1.66, 15.27], [-11.91, 1.66, 15.27], [-7.16, -0.0, 15.28], [-8.35, -3.37, 17.29], [-8.35, 1.69, 17.32], [-5.96, -1.69, 17.32], [-7.16, -5.06, 19.39], [-7.15, 5.06, 19.39], [-0.0, -0.0, 19.42], [-5.96, 3.37, 21.44], [-5.95, -1.71, 21.45], [-8.37, 1.71, 21.45], [-3.58, -0.0, 21.46], [-7.16, 0.0, 23.48], [-2.39, -1.69, 23.5], [-11.93, 1.69, 23.5], [-8.39, 1.74, 25.47], [-6.04, -1.55, 25.62], [-3.6, 0.03, 25.54], [-7.36, 0.19, 27.61], [-7.34, -4.81, 27.33], [-7.0, 4.89, 27.38], [-4.77, -3.34, 27.44], [-11.01, 0.7, 29.59], [-6.12, -1.76, 29.43], [-8.42, 2.03, 29.7], [-3.27, 4.48, 43.12], [-8.93, -4.06, 43.44], [-8.93, -0.47, 43.44], [-11.4, -3.67, 42.97], [-11.4, -0.87, 42.97], [-2.88, 1.11, 42.86], [-10.03, -0.25, 41.64], [-10.04, -4.28, 41.64], [-9.09, -2.27, 41.52], [-2.87, 1.11, 40.25], [-11.42, -3.73, 40.17], [-11.42, -0.8, 40.17], [-9.03, -4.18, 39.71], [-9.02, -0.35, 39.71], [-3.24, 4.48, 39.59], [-10.43, -0.89, 38.28], [-10.43, -3.64, 38.29], [-1.83, 1.11, 38.29], [-3.26, 4.48, 36.92], [-9.01, -4.2, 36.87], [-9.0, -0.33, 36.87], [-11.39, -3.72, 36.39], [-11.4, -0.81, 36.39], [-2.82, 1.11, 36.33], [-9.99, -0.25, 34.97], [-9.95, -4.26, 34.97], [-8.92, -2.28, 34.91], [-2.83, 1.12, 33.75], [-11.49, -3.71, 33.66], [-11.49, -0.79, 33.63], [-9.07, -4.18, 32.97], [-9.03, -0.35, 33.01], [-3.36, 4.48, 33.02], [-10.54, -1.02, 31.8], [-10.65, -3.56, 31.8], [-3.01, -1.08, 31.12], [-3.28, -2.27, 43.12], [-4.16, 2.68, 43.44], [-13.7, -0.47, 43.44], [-6.63, 3.08, 42.97], [-1.86, -0.87, 42.97], [-7.65, 1.11, 42.86], [-0.49, -0.25, 41.64], [-5.26, 2.47, 41.64], [-4.32, 4.48, 41.52], [-7.64, 1.11, 40.25], [-6.64, 3.02, 40.17], [-1.88, -0.8, 40.17], [-4.25, 2.57, 39.71], [-13.8, -0.35, 39.71], [-3.25, -2.26, 39.59], [-5.66, 5.86, 38.28], [-5.66, 3.11, 38.29], [-6.6, 1.11, 38.29], [-3.26, -2.26, 36.92], [-4.23, 2.55, 36.87], [-13.77, -0.33, 36.87], [-6.64, 3.03, 36.41], [-1.85, -0.81, 36.38], [-7.63, 1.12, 36.37], [-0.42, -0.26, 34.95], [-5.24, 2.45, 35.02], [-4.18, 4.5, 34.94], [-7.66, 1.1, 33.66], [-6.71, 3.02, 33.64], [-1.9, -0.76, 33.57], [-4.28, 2.56, 33.1], [-13.83, -0.35, 32.95], [-3.32, -2.26, 32.96], [-5.79, 5.69, 31.68], [-5.75, 3.05, 31.84], [-6.32, 1.09, 31.72], [-8.05, -2.27, 43.12], [-8.93, 2.68, 43.44], [-4.16, -0.47, 43.44], [-6.63, -3.67, 42.97], [-6.63, -0.87, 42.97], [-12.42, 1.11, 42.86], [-5.26, -0.25, 41.64], [-10.03, 2.47, 41.64], [-4.32, -2.27, 41.52], [-12.41, 1.11, 40.25], [-6.65, -3.73, 40.17], [-6.65, -0.8, 40.17], [-9.02, 2.57, 39.71], [-4.25, -0.35, 39.71], [-8.02, -2.26, 39.59], [-5.66, -0.89, 38.28], [-5.66, -3.64, 38.29], [-11.37, 1.11, 38.29], [-8.03, -2.26, 36.92], [-9.0, 2.55, 36.87], [-4.23, -0.33, 36.87], [-6.63, -3.71, 36.38], [-6.65, -0.81, 36.42], [-12.38, 1.11, 36.34], [-5.24, -0.25, 35.05], [-9.99, 2.48, 34.96], [-4.14, -2.3, 34.9], [-12.43, 1.11, 33.58], [-6.7, -3.74, 33.57], [-6.75, -0.85, 33.74], [-9.04, 2.58, 33.02], [-4.26, -0.34, 33.2], [-8.1, -2.28, 32.96], [-5.75, -0.8, 31.97], [-5.72, -3.57, 31.7], [-11.34, 1.16, 31.5]], "relaxed_positions_A": [[-9.68, -1.78, 6.96], [-4.63, 1.78, 6.96], [-11.93, -3.37, 7.51], [-3.58, 0.0, 9.01], [-1.13, 1.58, 9.21], [-13.18, -1.58, 9.21], [-5.96, 3.37, 9.01], [-11.93, -3.37, 11.2], [-4.76, 1.71, 11.13], [-9.55, -1.71, 11.13], [-13.12, -1.69, 13.21], [-1.19, 1.69, 13.21], [-5.96, 3.37, 13.24], [-2.38, 3.37, 15.26], [-9.56, -1.66, 15.27], [-4.75, 1.66, 15.27], [-4.77, 6.75, 15.28], [-5.96, 3.37, 17.29], [-1.19, 1.69, 17.32], [-13.12, -1.69, 17.32], [-4.77, 1.69, 19.39], [-9.54, -1.69, 19.39], [-7.16, 0.0, 19.42], [-8.35, -3.37, 21.44], [-3.56, 5.03, 21.45], [-10.75, -5.03, 21.45], [-10.73, 0.0, 21.46], [0.0, 0.0, 23.48], [-9.54, -1.69, 23.5], [-4.77, 1.69, 23.5], [-10.74, -5.04, 25.56], [-13.02, -1.81, 25.59], [-10.74, -0.02, 25.62], [-14.25, -0.05, 27.44], [-4.75, 1.7, 27.83], [-9.68, -1.48, 28.03], [-2.32, 3.26, 27.72], [-3.42, -0.31, 29.46], [-12.74, -1.86, 30.13], [-0.96, 1.34, 29.68], [-2.52, -1.78, 6.96], [-11.78, 1.78, 6.96], [-4.77, -3.37, 7.51], [-10.74, 0.0, 9.01], [-8.29, 1.58, 9.21], [-6.03, -1.58, 9.21], [-8.35, -3.37, 9.01], [-4.77, -3.37, 11.2], [-7.15, -5.04, 11.13], [-7.16, 5.04, 11.13], [-5.96, -1.69, 13.21], [-8.35, 1.69, 13.21], [-8.35, -3.37, 13.24], [-4.77, -3.37, 15.26], [-2.4, -1.66, 15.27], [-11.91, 1.66, 15.27], [-7.16, 0.0, 15.28], [-8.35, -3.37, 17.29], [-8.35, 1.69, 17.32], [-5.96, -1.69, 17.32], [-7.16, -5.06, 19.39], [-7.15, 5.06, 19.39], [0.0, 0.0, 19.42], [-5.96, 3.37, 21.44], [-5.95, -1.71, 21.45], [-8.37, 1.71, 21.45], [-3.58, 0.0, 21.46], [-7.16, 0.0, 23.48], [-2.39, -1.69, 23.5], [-11.93, 1.69, 23.5], [-8.38, 1.71, 25.48], [-6.04, -1.55, 25.6], [-3.6, 0.03, 25.56], [-7.32, 0.16, 27.65], [-7.35, -4.82, 27.3], [-7.03, 4.92, 27.41], [-4.77, -3.36, 27.42], [-10.97, 0.75, 29.56], [-6.05, -1.8, 29.44], [-8.34, 2.06, 29.7], [-3.27, 4.49, 43.12], [-8.93, -4.06, 43.44], [-8.93, -0.46, 43.44], [-11.4, -3.66, 42.98], [-11.4, -0.87, 42.97], [-2.88, 1.11, 42.86], [-10.03, -0.24, 41.64], [-10.04, -4.27, 41.64], [-9.09, -2.26, 41.53], [-2.87, 1.12, 40.25], [-11.42, -3.72, 40.17], [-11.42, -0.79, 40.17], [-9.03, -4.17, 39.72], [-9.03, -0.35, 39.72], [-3.24, 4.49, 39.59], [-10.43, -0.88, 38.29], [-10.43, -3.63, 38.29], [-1.83, 1.12, 38.29], [-3.26, 4.49, 36.92], [-9.01, -4.19, 36.87], [-9.0, -0.33, 36.88], [-11.4, -3.71, 36.39], [-11.41, -0.8, 36.39], [-2.83, 1.12, 36.33], [-10.01, -0.23, 34.97], [-9.98, -4.28, 34.97], [-9.01, -2.26, 34.93], [-2.87, 1.13, 33.69], [-11.48, -3.71, 33.68], [-11.47, -0.8, 33.61], [-9.07, -4.18, 32.98], [-9.03, -0.33, 33.05], [-3.35, 4.47, 33.01], [-10.49, -1.05, 31.77], [-10.66, -3.55, 31.79], [-2.93, -1.12, 31.14], [-3.28, -2.26, 43.12], [-4.16, 2.69, 43.44], [-13.7, -0.46, 43.44], [-6.63, 3.09, 42.98], [-1.86, -0.87, 42.97], [-7.65, 1.11, 42.86], [-0.49, -0.24, 41.64], [-5.26, 2.47, 41.64], [-4.32, 4.49, 41.53], [-7.64, 1.12, 40.25], [-6.65, 3.02, 40.17], [-1.88, -0.79, 40.17], [-4.25, 2.58, 39.72], [-13.8, -0.35, 39.72], [-3.25, -2.26, 39.59], [-5.66, 5.86, 38.29], [-5.66, 3.12, 38.29], [-6.6, 1.12, 38.29], [-3.26, -2.26, 36.92], [-4.23, 2.56, 36.87], [-13.78, -0.33, 36.88], [-6.64, 3.04, 36.4], [-1.86, -0.8, 36.38], [-7.62, 1.12, 36.36], [-0.44, -0.26, 34.95], [-5.24, 2.47, 35.01], [-4.24, 4.48, 34.93], [-7.65, 1.1, 33.65], [-6.71, 3.05, 33.65], [-1.93, -0.74, 33.56], [-4.31, 2.55, 33.1], [-13.83, -0.35, 32.97], [-3.34, -2.23, 32.96], [-5.76, 5.72, 31.69], [-5.8, 3.1, 31.81], [-6.42, 1.05, 31.78], [-8.05, -2.26, 43.12], [-8.93, 2.69, 43.44], [-4.16, -0.46, 43.44], [-6.63, -3.66, 42.98], [-6.63, -0.87, 42.97], [-12.42, 1.11, 42.86], [-5.26, -0.24, 41.64], [-10.03, 2.47, 41.64], [-4.32, -2.26, 41.53], [-12.41, 1.12, 40.25], [-6.65, -3.72, 40.17], [-6.65, -0.79, 40.17], [-9.02, 2.58, 39.72], [-4.25, -0.35, 39.72], [-8.02, -2.26, 39.59], [-5.66, -0.88, 38.29], [-5.66, -3.63, 38.29], [-11.37, 1.12, 38.29], [-8.03, -2.26, 36.92], [-9.01, 2.56, 36.87], [-4.23, -0.33, 36.88], [-6.64, -3.71, 36.37], [-6.64, -0.8, 36.42], [-12.39, 1.11, 36.33], [-5.22, -0.26, 35.03], [-10.01, 2.48, 34.96], [-4.19, -2.28, 34.89], [-12.44, 1.1, 33.59], [-6.7, -3.77, 33.53], [-6.73, -0.89, 33.82], [-9.03, 2.55, 33.02], [-4.32, -0.34, 33.14], [-8.13, -2.28, 33.05], [-5.91, -0.85, 31.95], [-5.67, -3.69, 31.69], [-11.37, 1.18, 31.48]], "largest_force_eV_per_A": 0.077}, "notes_on_the_results": {"warnings": ["r²SCAN all but closes Sc₂Te₃'s gap, so its edges are less sure.", "The Fermi level has reached r²SCAN's own conduction band, whose carriers hold it back, so the barriers are less sure. The edges are read just behind the relaxed atoms.", "The joined cell has rearranged, moving an atom of O in Nb₄O₅ by 2.5 Å, and another search could end elsewhere.", "Alone, the slab of Nb₄O₅ has rearranged, moving an atom of O by 2.9 Å, much as in the joined cell. Its bare levels are that slab's, and the work is measured against it."]}, "run_times": ["structure search with the learned potential PET-MAD and D3 (188 atoms): 311 s on 16 vCPUs (Intel Xeon).", "r²SCAN+rVV10 potentials and edges of a bulk crystal in our DFT code (20 atoms): 26 s on 16 vCPUs (Intel Xeon).", "HSE06 band edges of a bulk crystal in our DFT code (20 atoms): 36 s on 60 vCPUs (AMD EPYC).", "r²SCAN+rVV10 relaxation of a slab in our DFT code, 7 runs (80 to 188 atoms): 76 to 1,249 s each on 16 vCPUs (AMD EPYC, Intel Xeon).", "r²SCAN+rVV10 single point of a slab in our DFT code, 3 runs (188 atoms): 420 to 536 s each on 60 vCPUs (Intel Xeon).", "r²SCAN+rVV10 single point of a slab in our DFT code, 4 runs (80 to 108 atoms): 100 to 381 s each on 16 vCPUs (AMD EPYC, Intel Xeon)."]}